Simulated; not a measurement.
{"series": "Guests in CuAl₂, on the Cu site", "what_changes": "the guest", "about": "These values are gathered from the members' own records, and the series may have further members that aren't given here. A pair of members is compared in the methods that have both. The methods disagree on it if two put it in opposite orders, each by more than any stated margin, and it's otherwise too close to tell if one is within that margin. Signs are counted likewise. A percentage is null where the mean size is within the margin. Agreement between methods doesn't show that they're right.", "quantities": [{"quantity": "the solution energy from the guest's element, with the replaced atom going to its own pure element, in eV", "methods_and_checks": ["Calculated in the DFT code at 0 K, at r²SCAN's structures, which began from a learned potential's search. The other methods are single points. These solution energies haven't been checked against measurements."], "members": [{"member": "Li", "r²SCAN": 0.7, "PBEsol": 0.65, "RPBE": 0.58, "optB86b-vdW": 0.56}, {"member": "Na", "r²SCAN": 3.17, "PBEsol": 3.03, "RPBE": 2.87, "optB86b-vdW": 2.77}, {"member": "Mg", "r²SCAN": 1.76, "PBEsol": 1.67, "RPBE": 1.48, "optB86b-vdW": 1.48}, {"member": "Si", "r²SCAN": 0.95, "PBEsol": 0.7, "RPBE": 0.72, "optB86b-vdW": 0.76}, {"member": "K", "r²SCAN": 5.65, "PBEsol": 5.37, "RPBE": 5.09, "optB86b-vdW": 4.81}, {"member": "Ca", "r²SCAN": 3.28, "PBEsol": 3.08, "RPBE": 2.76, "optB86b-vdW": 2.62}, {"member": "Sc", "r²SCAN": 1.7, "PBEsol": 1.57, "RPBE": 1.33, "optB86b-vdW": 1.3}, {"member": "Ti", "r²SCAN": 1.36, "PBEsol": 1.22, "RPBE": 1.1, "optB86b-vdW": 1.1}, {"member": "V", "r²SCAN": 1.12, "PBEsol": 1.24, "RPBE": 1.05, "optB86b-vdW": 1.14}, {"member": "Cr", "r²SCAN": 1.02, "PBEsol": 1.12, "RPBE": 0.91, "optB86b-vdW": 1.03}, {"member": "Mn", "r²SCAN": 0.37, "PBEsol": 0.39, "RPBE": 0.27, "optB86b-vdW": 0.33}, {"member": "Fe", "r²SCAN": 0.27, "PBEsol": -0.27, "RPBE": -0.14, "optB86b-vdW": -0.25}, {"member": "Co", "r²SCAN": -0.53, "PBEsol": -0.74, "RPBE": -0.67, "optB86b-vdW": -0.73}, {"member": "Ni", "r²SCAN": -0.92, "PBEsol": -0.91, "RPBE": -0.88, "optB86b-vdW": -0.91}, {"member": "Zn", "r²SCAN": 0.61, "PBEsol": 0.57, "RPBE": 0.56, "optB86b-vdW": 0.54}, {"member": "Ga", "r²SCAN": 0.81, "PBEsol": 0.69, "RPBE": 0.68, "optB86b-vdW": 0.67}, {"member": "Ge", "r²SCAN": 1.29, "PBEsol": 1.01, "RPBE": 1.02, "optB86b-vdW": 0.99}, {"member": "Y", "r²SCAN": 2.54, "PBEsol": 2.41, "RPBE": 2.01, "optB86b-vdW": 2.01}, {"member": "Zr", "r²SCAN": 1.9, "PBEsol": 1.8, "RPBE": 1.48, "optB86b-vdW": 1.54}, {"member": "Nb", "r²SCAN": 1.87, "PBEsol": 1.85, "RPBE": 1.57, "optB86b-vdW": 1.67}, {"member": "Mo", "r²SCAN": 1.36, "PBEsol": 1.26, "RPBE": 1.11, "optB86b-vdW": 1.18}, {"member": "Ru", "r²SCAN": -0.89, "PBEsol": -0.74, "RPBE": -0.85, "optB86b-vdW": -0.79}, {"member": "Rh", "r²SCAN": -1.64, "PBEsol": -1.53, "RPBE": -1.57, "optB86b-vdW": -1.54}, {"member": "Pd", "r²SCAN": -1.08, "PBEsol": -1.15, "RPBE": -1.11, "optB86b-vdW": -1.12}, {"member": "Ag", "r²SCAN": 1.0, "PBEsol": 0.73, "RPBE": 0.82, "optB86b-vdW": 0.75}, {"member": "Cd", "r²SCAN": 1.86, "PBEsol": 1.6, "RPBE": 1.65, "optB86b-vdW": 1.55}, {"member": "In", "r²SCAN": 2.09, "PBEsol": 1.9, "RPBE": 1.88, "optB86b-vdW": 1.83}, {"member": "Sn", "r²SCAN": 2.24, "PBEsol": 2.01, "RPBE": 1.87, "optB86b-vdW": 1.89}, {"member": "Sb", "r²SCAN": 2.57, "PBEsol": 2.23, "RPBE": 2.09, "optB86b-vdW": 2.13}, {"member": "La", "note": "Its own record lists a doubt.", "r²SCAN": 3.36, "PBEsol": 3.16, "RPBE": 2.61, "optB86b-vdW": 2.7}, {"member": "Hf", "r²SCAN": 2.02, "PBEsol": 1.94, "RPBE": 1.65, "optB86b-vdW": 1.7}, {"member": "Ta", "r²SCAN": 2.17, "PBEsol": 2.01, "RPBE": 1.81, "optB86b-vdW": 1.88}, {"member": "W", "r²SCAN": 1.9, "PBEsol": 1.78, "RPBE": 1.62, "optB86b-vdW": 1.67}, {"member": "Re", "r²SCAN": 0.55, "PBEsol": 0.64, "RPBE": 0.49, "optB86b-vdW": 0.54}, {"member": "Os", "r²SCAN": -0.49, "PBEsol": -0.29, "RPBE": -0.43, "optB86b-vdW": -0.38}, {"member": "Ir", "r²SCAN": -1.66, "PBEsol": -1.45, "RPBE": -1.55, "optB86b-vdW": -1.51}, {"member": "Pt", "r²SCAN": -1.77, "PBEsol": -1.67, "RPBE": -1.7, "optB86b-vdW": -1.68}, {"member": "Au", "r²SCAN": 0.0, "PBEsol": -0.15, "RPBE": -0.11, "optB86b-vdW": -0.14}, {"member": "Bi", "r²SCAN": 3.7, "PBEsol": 3.24, "RPBE": 3.05, "optB86b-vdW": 3.05}], "agreement": {"margin": 0.05, "PBEsol against r²SCAN": {"on_each_member's_sign": {"agree": 37, "disagree": 1, "too_close_to_tell": 1}, "on_each_pair's_order": {"agree": 708, "disagree": 5, "too_close_to_tell": 28}, "mean_difference": -0.109, "mean_absolute_difference_as_percent_of_the_mean_size": 10.1, "mean_absolute_difference_in_changes_between_members_as_percent_of_their_mean_size": 10.6}, "RPBE against r²SCAN": {"on_each_member's_sign": {"agree": 37, "disagree": 1, "too_close_to_tell": 1}, "on_each_pair's_order": {"agree": 715, "disagree": 4, "too_close_to_tell": 22}, "mean_difference": -0.233, "mean_absolute_difference_as_percent_of_the_mean_size": 15.4, "mean_absolute_difference_in_changes_between_members_as_percent_of_their_mean_size": 13.4}, "optB86b-vdW against r²SCAN": {"on_each_member's_sign": {"agree": 37, "disagree": 1, "too_close_to_tell": 1}, "on_each_pair's_order": {"agree": 714, "disagree": 4, "too_close_to_tell": 23}, "mean_difference": -0.233, "mean_absolute_difference_as_percent_of_the_mean_size": 16.0, "mean_absolute_difference_in_changes_between_members_as_percent_of_their_mean_size": 15.1}}}]}